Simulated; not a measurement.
{"material": "Fm-3m ZrO₂(110) on P-4m2 InGaP₂(100) [zincblende (110)]", "family": "junctions of semiconductors and insulators", "design": {"substrate": "InGaP2", "film": "ZrO2 Fm-3m", "fit": 1}, "method": "One abrupt interface between two stoichiometric slabs in vacuum, at 0 K, with the film strained to the substrate. Indices are on the axes of each space group's standard setting. Each crystal was relaxed beforehand in r²SCAN+rVV10 in VASP. The learned potential PET-MAD ranked its faces and endings, and with D3 chose the arrangement, and but for magnetic metals and some other magnets set the film's thinning and inner displacements and each slab's far face, which DFT holds as they are. r²SCAN+rVV10 in our DFT code (PAW, 480 eV, dipole correction) relaxed up to 6 Å on each side of the interface, and the same atoms of each slab alone, for up to three pairs of endings. The values are those of the pair with the highest work of separation less the cost of its two cuts, which is the potential's less what the bare slabs gain in DFT. Band edges are those of the unstrained bulk crystals in HSE06, plus any spin–orbit shift from r²SCAN in VASP, lined up by the atoms' potentials in each slab's middle, and followed to the interface along any field there.", "check_against_measurements": {"summary": "The valence offsets were compared with published measurements on 103 pairs, whatever face was measured, and the conduction offsets on 40, many of them derived from measured gaps. They were 0.91 and 0.93 eV off (root mean square). Half of the valence offsets were within 0.38 eV, but 19 missed by over 1 eV, and the worst by 3.9 eV. Sorted afterwards, those with a face that is said to be made neutral by a partly filled plane, or with a warning of a field, did no better than predicting no change, and those with a gap of over 6 eV were about 1.2 eV off. The work and the dipole are unchecked. About a fifth of the library was added after this comparison: most of its magnets, ordered alloys and semimetals, every crystal of over 24 atoms, and those with Pr, Nd or a noble gas.", "properties": {"valence offset": {"bar": "missed, with a mean error in a change of 0.92 eV, against a bar of 0.35 and 1.76 for predicting no change", "least_change_taken_as_resolved": "0.95 eV"}, "conduction offset": {"bar": "missed, with a mean error in a change of 0.70 eV, against a bar of 0.35 and 1.42 for predicting no change", "least_change_taken_as_resolved": "0.95 eV"}}}, "known_limit": "Our DFT code often warns that a k-mesh, which is shifted off Γ, lacks the crystal's symmetry. For 107 bulk crystals with that warning, the HSE06 gaps were within 0.1 eV of VASP's. Its effect on the slabs is untested.", "warnings": ["Under this face, InGaP₂'s ordered cell has planes with unlike shares of In and Ga, where a random alloy's are alike. So its bare levels and the values belong to this ordering and ending, and needn't be the alloy's.", "InGaP₂ is a small ordered cell, which stands for a crystal whose mixed atoms are usually disordered. Its gap and band edges may differ from a random one's by a few tenths of an eV.", "Nothing tests how far the two crystals would react in time, or whether this interface could be grown. Other faces, endings or oxygen contents can give very different values."], "caution": "Some of these results are doubtful; see the notes after them.", "substrate": {"formula": "InGaP2", "space_group": "P-4m2", "lattice_lengths_A": [3.985, 3.985, 5.709], "face": "(100)", "cells_in_the_ending": 1, "outer_planes_before_relaxing": "InP, GaP at 2.0 Å", "on_the_relaxed_bare_face": "each element's outermost atom lies at a depth of 0.0 Å for P, 0.6 Å for In and 2.1 Å for Ga", "hse06_gap_eV": 1.78, "r2scan_rvv10_gap_without_spin_orbit_coupling_eV": 1.39, "spin_orbit_coupling_included": true, "bare_ionisation_energy_eV": 5.42, "bare_electron_affinity_eV": 3.63}, "film": {"formula": "ZrO2", "space_group": "Fm-3m", "lattice_lengths_A": [5.081, 5.081, 5.081], "face": "(110)", "cells_in_the_ending": 1, "outer_planes_before_relaxing": "ZrO₂, ZrO₂ at 1.8 Å", "on_the_relaxed_bare_face": "each element's outermost atom lies at a depth of 0.0 Å for O and 0.8 Å for Zr", "note": "The lattice lengths are the unstrained crystal's, and the bare levels the strained film's.", "hse06_gap_eV": 5.0, "r2scan_rvv10_gap_without_spin_orbit_coupling_eV": 3.89, "spin_orbit_coupling_included": true, "bare_ionisation_energy_eV": 7.32, "bare_electron_affinity_eV": 2.33}, "fit": "4 cells of ZrO₂(110) on 3 of InGaP₂(100), with [1-10] along [011], in 68.2 Å² and 204 atoms; the film is strained by −2.7% and −4.0% in the plane and +2.8% along its normal", "values": {"valence_offset_eV": -2.76, "conduction_offset_eV": 0.46, "work_of_separation_J_per_m2": 0.79, "shortest_distance_across_A": 2.1, "interface_dipole_eV": -0.85, "alignment": "straddling (type I), with the lower conduction edge in InGaP₂ and the higher valence edge in InGaP₂"}, "standard_errors": {"valence_offset_eV": 0.22, "conduction_offset_eV": 0.22, "interface_dipole_eV": 0.05, "shortest_distance_across_A": 0.15}, "definitions": {"valence_offset_eV": "The film's valence edge less the substrate's.", "conduction_offset_eV": "The film's conduction edge less the substrate's.", "work_of_separation_J_per_m2": "The energy to part the interface into two relaxed slabs, with the film still strained.", "shortest_distance_across_A": "The shortest distance between an atom of the substrate and one of the film.", "interface_dipole_eV": "How far joining raises the film's levels against the substrate's, from where a common vacuum level puts them.", "standard_errors": "Rough allowances for tied endings, a field in a slab, charge in r²SCAN's bands or a semimetal's gap on the k-mesh. They aren't statistical, and leave out the method's own error."}, "search": ["the learned potential PET-MAD, with D3's dispersion, relaxed 32 placings of 2 pairs of endings, and has a work of separation of 0.86 J/m² for this one", "InGaP₂ ends, before relaxing and in one cell of its face, in InP, GaP at 2.0 Å", "ZrO₂ ends, before relaxing and in one cell of its face, in ZrO₂, ZrO₂ at 1.8 Å", "InGaP₂'s indices are on its ordered cell's axes, and its (100) is the (110) face of its parent zincblende"], "other_endings": ["in the same DFT with InGaP₂ ending in GaP, InP at 2.0 Å, which ranks 0.01 J/m² behind: valence offset −2.31 eV, conduction offset +0.90 eV, dipole −0.75 eV and work of separation 0.78 J/m², with a bare ionisation energy of 5.76 eV for InGaP₂ and O–Ga nearest across (its joined cell's furthest atom, of O, moved 2.36 Å; less sure, for a rearranged joined cell and the start of a reaction or of mixing)", "another pair of endings ties with the first, in this ranking or in the potential's alone, so its values could have come first"], "bonding": "shortest distance across 2.10 Å (O–In, the film's atom first); contacts within 1.17 times their covalent radii and 0.7 Å of both atoms' shortest: O–In 2.9 per nm² at 2.10–2.26 Å, Zr–P 4.4 per nm² at 2.73–3.05 Å", "structure": {"cell_A": [[3.985, 5.709, 0.0], [-7.969, 5.709, 0.0], [0.0, 0.0, 57.6]], "symbols": "Ga P In P Ga P In P Ga P In P Ga P In P Ga P In P Ga P In P Ga P In P Ga P In P Ga P In P Ga P In P Ga P In P Ga P In P Ga P In P Ga P In P Ga P In P Ga P In P Ga P In P Ga P In P Zr O O Zr O O Zr O O Zr O O Zr O O Zr O O Zr O O Zr O O Zr O O Zr O O Zr O O Zr O O Zr O O Zr O O Zr O O Zr O O Zr O O Zr O O Zr O O Zr O O Zr O O Zr O O Zr O O Zr O O Zr O O Zr O O Zr O O Zr O O Zr O O Zr O O Zr O O Zr O O Zr O O Zr O O Zr O O Zr O O Zr O O Zr O O Zr O O Zr O O Zr O O Zr O O Zr O O Zr O O", "substrate_atoms": 72, "positions_from_the_learned_potential_A": [[-2.0, 8.21, 7.82], [-3.99, 7.16, 7.13], [-3.98, 5.73, 9.27], [-1.99, 9.89, 9.44], [-1.99, 8.55, 11.41], [-3.98, 7.23, 11.35], [-3.98, 5.71, 13.37], [-1.99, 9.87, 13.37], [-1.99, 8.56, 15.36], [-3.98, 7.26, 15.36], [-3.98, 5.71, 17.36], [-1.99, 9.87, 17.36], [-1.99, 8.56, 19.35], [-3.98, 7.26, 19.35], [-3.98, 5.71, 21.34], [-1.99, 9.87, 21.34], [-1.99, 8.56, 23.33], [-3.98, 7.26, 23.33], [-4.0, 5.67, 25.31], [-1.99, 9.82, 25.34], [-2.01, 8.52, 27.39], [-3.98, 7.21, 27.26], [-4.15, 5.67, 29.26], [-2.07, 9.7, 29.39], [-5.98, 8.21, 7.82], [-0.0, 1.45, 7.13], [0.0, 0.02, 9.27], [1.99, 4.18, 9.44], [-5.97, 8.55, 11.41], [0.0, 1.52, 11.35], [0.0, 0.0, 13.37], [1.99, 4.16, 13.37], [1.99, 2.85, 15.36], [-0.0, 1.55, 15.36], [0.0, 0.0, 17.36], [1.99, 4.16, 17.36], [1.99, 2.85, 19.35], [-0.0, 1.55, 19.35], [0.0, 0.0, 21.34], [1.99, 4.16, 21.34], [1.99, 2.85, 23.33], [-0.0, 1.55, 23.33], [-7.94, 5.72, 25.32], [2.0, 4.21, 25.26], [-5.86, 8.61, 27.21], [0.02, 1.71, 27.23], [-7.88, 5.66, 28.91], [2.22, 4.01, 29.25], [-2.0, 2.5, 7.82], [-0.0, 7.16, 7.13], [0.0, 5.73, 9.27], [-1.99, 4.18, 9.44], [-1.99, 2.84, 11.41], [0.0, 7.23, 11.35], [0.0, 5.71, 13.37], [-1.99, 4.16, 13.37], [-1.99, 2.85, 15.36], [-0.0, 7.26, 15.36], [0.0, 5.71, 17.36], [-1.99, 4.16, 17.36], [-1.99, 2.85, 19.35], [-0.0, 7.26, 19.35], [0.0, 5.71, 21.34], [-1.99, 4.16, 21.34], [-1.99, 2.85, 23.33], [-0.0, 7.26, 23.33], [-0.02, 5.74, 25.4], [-2.0, 4.14, 25.32], [-2.08, 2.86, 27.35], [-0.01, 7.18, 27.5], [0.11, 5.24, 29.29], [-2.11, 4.18, 29.3], [-4.05, 9.95, 50.21], [-6.04, 4.97, 50.47], [-4.04, 3.51, 50.47], [-5.05, 4.24, 48.74], [-1.05, 7.81, 48.57], [-3.07, 9.25, 48.57], [-4.05, 9.95, 46.67], [-6.01, 4.94, 46.73], [-4.06, 3.53, 46.73], [-5.04, 4.24, 44.89], [-1.04, 7.8, 44.9], [-3.07, 9.24, 44.89], [-4.05, 9.95, 43.05], [-6.02, 4.95, 43.05], [-4.07, 3.53, 43.05], [-5.04, 4.24, 41.2], [-1.04, 7.8, 41.2], [-3.07, 9.24, 41.2], [-4.05, 9.95, 39.35], [-6.02, 4.95, 39.35], [-4.07, 3.53, 39.35], [-5.04, 4.24, 37.51], [-1.04, 7.8, 37.51], [-3.07, 9.24, 37.51], [-4.04, 9.94, 35.68], [-6.06, 4.94, 35.5], [-4.07, 3.54, 35.77], [-5.04, 4.25, 33.75], [-1.0, 7.89, 33.93], [-3.31, 9.01, 33.6], [-4.03, 10.01, 31.8], [-6.14, 4.96, 32.24], [-4.04, 3.52, 31.93], [-0.07, 7.1, 50.21], [-2.06, 2.11, 50.47], [-0.05, 0.66, 50.47], [-1.06, 1.39, 48.74], [2.93, 4.96, 48.57], [0.91, 6.39, 48.57], [-0.06, 7.09, 46.67], [-2.03, 2.09, 46.73], [-0.07, 0.67, 46.73], [-1.06, 1.39, 44.89], [2.95, 4.95, 44.9], [0.91, 6.39, 44.89], [-0.06, 7.09, 43.05], [-2.03, 2.09, 43.05], [-0.08, 0.68, 43.05], [-1.06, 1.39, 41.2], [2.95, 4.95, 41.2], [0.91, 6.39, 41.2], [-0.06, 7.09, 39.35], [-2.03, 2.09, 39.35], [-0.08, 0.68, 39.35], [-1.06, 1.39, 37.51], [2.95, 4.95, 37.51], [0.91, 6.39, 37.51], [-0.06, 7.09, 35.76], [-2.04, 2.14, 35.59], [-0.11, 0.66, 35.72], [-1.14, 1.5, 33.85], [3.09, 5.21, 33.51], [0.82, 6.29, 33.88], [-0.07, 7.15, 32.22], [-2.01, 2.07, 32.09], [0.1, 0.54, 31.06], [-6.04, 7.1, 50.21], [-4.05, 7.82, 50.47], [-2.05, 6.36, 50.47], [-3.05, 7.1, 48.74], [-3.04, 4.96, 48.57], [-5.07, 6.39, 48.57], [-6.04, 7.09, 46.67], [-4.02, 7.8, 46.73], [-2.07, 6.38, 46.73], [-3.05, 7.09, 44.89], [-3.03, 4.95, 44.9], [-5.06, 6.39, 44.89], [-6.04, 7.09, 43.05], [-4.03, 7.8, 43.05], [-2.07, 6.39, 43.05], [-3.05, 7.09, 41.2], [-3.03, 4.95, 41.2], [-5.06, 6.39, 41.2], [-6.04, 7.09, 39.35], [-4.03, 7.8, 39.35], [-2.07, 6.39, 39.35], [-3.05, 7.09, 37.51], [-3.03, 4.95, 37.51], [-5.06, 6.39, 37.51], [-6.06, 7.09, 35.61], [-4.04, 7.81, 35.75], [-2.08, 6.39, 35.64], [-3.0, 7.03, 33.88], [-3.08, 4.85, 33.87], [-4.98, 6.55, 33.74], [-6.1, 6.99, 31.91], [-4.52, 7.01, 30.82], [-2.08, 6.43, 32.11], [-2.06, 4.24, 50.21], [-0.07, 4.97, 50.47], [1.94, 3.51, 50.47], [0.93, 4.24, 48.74], [0.94, 2.1, 48.57], [-1.08, 3.54, 48.57], [-2.05, 4.24, 46.67], [-0.04, 4.94, 46.73], [1.92, 3.53, 46.73], [0.93, 4.24, 44.89], [0.95, 2.09, 44.9], [-1.08, 3.53, 44.89], [-2.05, 4.24, 43.05], [-0.04, 4.95, 43.05], [1.91, 3.53, 43.05], [0.93, 4.24, 41.2], [0.95, 2.09, 41.2], [-1.08, 3.53, 41.2], [-2.05, 4.24, 39.35], [-0.04, 4.95, 39.35], [1.91, 3.53, 39.35], [0.93, 4.24, 37.51], [0.95, 2.09, 37.51], [-1.08, 3.53, 37.51], [-2.04, 4.27, 35.74], [-0.06, 4.94, 35.78], [1.95, 3.57, 35.44], [1.06, 4.2, 33.63], [0.82, 1.96, 33.76], [-0.95, 3.74, 33.71], [-2.09, 4.25, 32.05], [0.07, 5.15, 31.6], [2.14, 3.34, 32.16]], "relaxed_positions_A": [[-2.0, 8.21, 7.82], [-3.99, 7.16, 7.13], [-3.98, 5.73, 9.27], [-1.99, 9.89, 9.44], [-1.99, 8.55, 11.41], [-3.98, 7.23, 11.35], [-3.98, 5.71, 13.37], [-1.99, 9.87, 13.37], [-1.99, 8.56, 15.36], [-3.98, 7.26, 15.36], [-3.98, 5.71, 17.36], [-1.99, 9.87, 17.36], [-1.99, 8.56, 19.35], [-3.98, 7.26, 19.35], [-3.98, 5.71, 21.34], [-1.99, 9.87, 21.34], [-1.99, 8.56, 23.33], [-3.98, 7.26, 23.33], [-4.0, 5.68, 25.3], [-2.0, 9.82, 25.35], [-2.04, 8.53, 27.38], [-3.99, 7.19, 27.29], [-4.15, 5.65, 29.28], [-2.1, 9.7, 29.4], [-5.98, 8.21, 7.82], [-0.0, 1.45, 7.13], [0.0, 0.02, 9.27], [1.99, 4.18, 9.44], [-5.97, 8.55, 11.41], [0.0, 1.52, 11.35], [0.0, 0.0, 13.37], [1.99, 4.16, 13.37], [1.99, 2.85, 15.36], [0.0, 1.55, 15.36], [0.0, 0.0, 17.36], [1.99, 4.16, 17.36], [1.99, 2.85, 19.35], [0.0, 1.55, 19.35], [0.0, 0.0, 21.34], [1.99, 4.16, 21.34], [1.99, 2.85, 23.33], [0.0, 1.55, 23.33], [-7.94, 5.73, 25.32], [2.0, 4.21, 25.27], [-5.86, 8.61, 27.23], [0.02, 1.72, 27.23], [-7.92, 5.65, 28.9], [2.2, 3.99, 29.29], [-2.0, 2.5, 7.82], [-0.0, 7.16, 7.13], [0.0, 5.73, 9.27], [-1.99, 4.18, 9.44], [-1.99, 2.84, 11.41], [0.0, 7.23, 11.35], [0.0, 5.71, 13.37], [-1.99, 4.16, 13.37], [-1.99, 2.85, 15.36], [0.0, 7.26, 15.36], [0.0, 5.71, 17.36], [-1.99, 4.16, 17.36], [-1.99, 2.85, 19.35], [0.0, 7.26, 19.35], [0.0, 5.71, 21.34], [-1.99, 4.16, 21.34], [-1.99, 2.85, 23.33], [0.0, 7.26, 23.33], [-0.02, 5.75, 25.39], [-2.0, 4.15, 25.33], [-2.08, 2.87, 27.34], [-0.02, 7.21, 27.5], [0.11, 5.26, 29.22], [-2.1, 4.14, 29.35], [-4.05, 9.94, 50.24], [-6.04, 4.96, 50.5], [-4.04, 3.5, 50.5], [-5.05, 4.24, 48.77], [-1.05, 7.8, 48.6], [-3.07, 9.24, 48.6], [-4.04, 9.94, 46.7], [-6.01, 4.94, 46.77], [-4.06, 3.52, 46.76], [-5.04, 4.23, 44.93], [-1.04, 7.8, 44.93], [-3.07, 9.24, 44.93], [-4.05, 9.94, 43.08], [-6.02, 4.94, 43.08], [-4.07, 3.53, 43.08], [-5.04, 4.23, 41.23], [-1.04, 7.8, 41.23], [-3.07, 9.24, 41.23], [-4.05, 9.94, 39.39], [-6.02, 4.94, 39.39], [-4.07, 3.53, 39.39], [-5.04, 4.23, 37.54], [-1.04, 7.8, 37.54], [-3.07, 9.24, 37.54], [-4.05, 9.93, 35.61], [-6.06, 4.94, 35.51], [-4.07, 3.54, 35.8], [-5.04, 4.24, 33.75], [-0.98, 7.87, 33.95], [-3.28, 9.0, 33.61], [-4.0, 10.0, 31.75], [-6.13, 4.95, 32.24], [-4.03, 3.5, 31.95], [-0.06, 7.09, 50.24], [-2.06, 2.1, 50.5], [-0.05, 0.65, 50.5], [-1.06, 1.38, 48.77], [2.94, 4.95, 48.6], [0.91, 6.38, 48.6], [-0.06, 7.09, 46.7], [-2.03, 2.08, 46.77], [-0.07, 0.67, 46.76], [-1.06, 1.38, 44.93], [2.95, 4.94, 44.93], [0.92, 6.38, 44.93], [-0.06, 7.09, 43.08], [-2.03, 2.09, 43.08], [-0.08, 0.67, 43.08], [-1.06, 1.38, 41.23], [2.95, 4.94, 41.23], [0.92, 6.38, 41.23], [-0.06, 7.09, 39.39], [-2.03, 2.09, 39.39], [-0.08, 0.67, 39.39], [-1.06, 1.38, 37.54], [2.95, 4.94, 37.54], [0.92, 6.38, 37.54], [-0.06, 7.08, 35.77], [-2.04, 2.13, 35.63], [-0.11, 0.66, 35.75], [-1.14, 1.47, 33.88], [3.11, 5.17, 33.57], [0.84, 6.28, 33.92], [-0.05, 7.12, 32.25], [-2.0, 2.04, 32.12], [0.09, 0.53, 31.07], [-6.04, 7.09, 50.24], [-4.05, 7.81, 50.5], [-2.04, 6.36, 50.5], [-3.05, 7.09, 48.77], [-3.04, 4.95, 48.6], [-5.06, 6.38, 48.6], [-6.04, 7.09, 46.7], [-4.02, 7.79, 46.77], [-2.06, 6.38, 46.76], [-3.05, 7.09, 44.93], [-3.03, 4.94, 44.93], [-5.06, 6.38, 44.93], [-6.04, 7.09, 43.08], [-4.03, 7.8, 43.08], [-2.07, 6.38, 43.08], [-3.05, 7.09, 41.23], [-3.03, 4.94, 41.23], [-5.06, 6.38, 41.23], [-6.04, 7.09, 39.39], [-4.03, 7.8, 39.39], [-2.07, 6.38, 39.39], [-3.05, 7.09, 37.54], [-3.03, 4.94, 37.54], [-5.06, 6.38, 37.54], [-6.05, 7.09, 35.6], [-4.04, 7.81, 35.77], [-2.08, 6.39, 35.67], [-2.99, 7.01, 33.89], [-3.08, 4.84, 33.89], [-4.97, 6.54, 33.76], [-6.09, 6.98, 31.91], [-4.49, 7.0, 30.85], [-2.06, 6.4, 32.14], [-2.06, 4.23, 50.24], [-0.07, 4.96, 50.5], [1.94, 3.5, 50.5], [0.93, 4.24, 48.77], [0.94, 2.09, 48.6], [-1.08, 3.53, 48.6], [-2.05, 4.23, 46.7], [-0.03, 4.94, 46.77], [1.92, 3.52, 46.76], [0.94, 4.23, 44.93], [0.96, 2.09, 44.93], [-1.08, 3.53, 44.93], [-2.05, 4.23, 43.08], [-0.04, 4.94, 43.08], [1.91, 3.53, 43.08], [0.94, 4.23, 41.23], [0.96, 2.09, 41.23], [-1.08, 3.53, 41.23], [-2.05, 4.23, 39.39], [-0.04, 4.94, 39.39], [1.91, 3.53, 39.39], [0.94, 4.23, 37.54], [0.96, 2.09, 37.54], [-1.08, 3.53, 37.54], [-2.04, 4.26, 35.74], [-0.07, 4.95, 35.82], [1.93, 3.56, 35.46], [1.06, 4.19, 33.59], [0.83, 1.94, 33.75], [-0.96, 3.7, 33.78], [-2.07, 4.21, 32.08], [0.09, 5.09, 31.71], [2.19, 3.32, 32.19]], "largest_force_eV_per_A": 0.049}, "notes_on_the_results": {"warnings": ["In the slab of ZrO₂, the elements' potentials have shifted from the bulk's by amounts that differ by 0.39 eV, and their mean places its edges.", "The joined cell has rearranged, moving an atom of O in ZrO₂ by 1.5 Å, and another search could end elsewhere.", "The crystals have begun to react or mix, and the values include that. These atoms have lost at least half of their shortest bonds to their own crystal, and are bonded to the other: 1 O of ZrO₂ (from Zr to In)."]}, "run_times": ["structure search with the learned potential PET-MAD and D3 (204 atoms): 582 s on 16 vCPUs (AMD EPYC).", "r²SCAN+rVV10 potentials and edges of a bulk crystal in our DFT code, 2 runs (3 to 4 atoms): 3 to 5 s each on 16 vCPUs (AMD EPYC).", "HSE06 band edges of a bulk crystal in our DFT code, 2 runs (3 to 4 atoms): 7 to 8 s each on 16 vCPUs (AMD EPYC, Intel Xeon).", "r²SCAN+rVV10 relaxation of a slab in our DFT code, 5 runs (72 to 204 atoms): 62 to 783 s each on 16 vCPUs (AMD EPYC, Intel Xeon).", "r²SCAN+rVV10 single point of a slab in our DFT code, 5 runs (72 to 204 atoms): 29 to 301 s each on 16 vCPUs (AMD EPYC, Intel Xeon)."]}